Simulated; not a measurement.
{"material": "Ccce AuSn₄(010) on Pm-3m BaSnO₃(100)", "family": "metals on semiconductors and insulators", "design": {"substrate": "BaSnO3", "film": "AuSn4", "fit": 1}, "method": "One abrupt interface between two stoichiometric slabs in vacuum, at 0 K, with the film strained to the substrate. Indices are on the axes of each space group's standard setting. Each crystal was relaxed beforehand in r²SCAN+rVV10 in VASP. The learned potential PET-MAD ranked its faces and endings, and with D3 chose the arrangement, and but for magnetic metals and some other magnets set the film's thinning and inner displacements and each slab's far face, which DFT holds as they are. r²SCAN+rVV10 in our DFT code (PAW, 480 eV, dipole correction) relaxed up to 6 Å on each side of the interface, and the same atoms of each slab alone, for up to three pairs of endings. The values are those of the pair with the highest work of separation less the cost of its two cuts, which is the potential's less what the bare slabs gain in DFT. Band edges are those of the unstrained bulk crystals in HSE06, plus any spin–orbit shift from r²SCAN in VASP, lined up by the atoms' potentials in each slab's middle, and followed to the interface along any field there.", "check_against_measurements": {"summary": "The barriers were compared with published measurements on 249 pairs, whatever face was measured and with a pair's two barriers related by its measured gap, and were 0.45 eV off for electrons and 0.53 for holes (root mean square), with the largest misses on wide gaps. Their differences between two substrates under one metal beat predicting none, though for electrons only narrowly without the gaps of over 5 eV, but those between two metals on one substrate didn't: they were 0.44 eV off against 0.38, though 70% of those measured at 0.2 eV or more had the right sign. The works were compared with those of 62 pairs, mostly from liquid drops on ceramics or glass and then raised by 28% (the median by which the solid metals' calculated surface energies exceed their liquids' measured surface tensions), and were 0.76 J/m² too high on average, most of all on nitrides, SiC and diamond, and their differences were worse than predicting none (1.04 against 0.54 J/m²). The dipole is unchecked. Where two metals' barriers were calculated to differ by 0.65 eV or more, the measured difference was typically a third of that, so a ranking of metals is the calculation's, and may not hold in real contacts. The 25 electron barriers that were calculated at 0.6 eV or less, with 1.5 eV or more for holes, were 0.5 eV too low on average. About a fifth of the library was added after this comparison: most of its magnets, ordered alloys and semimetals, every crystal of over 24 atoms, and those with Pr, Nd or a noble gas. Eleven electron barriers with those metals, seven of them Cr's, were then 0.77 eV off, or 0.43 without Cr on BN, which was 2.2 eV too low. Three more were stopped unfinished.", "properties": {"electron barrier": {"bar": "missed, with an error in a change of substrate of 0.63 eV, against a bar of 0.40 and 1.31 for predicting no change", "least_change_taken_as_resolved": "0.65 eV"}, "hole barrier": {"bar": "missed, with an error in a change of substrate of 0.80 eV, against a bar of 0.40 and 1.71 for predicting no change", "least_change_taken_as_resolved": "0.8 eV"}}, "failed": {"a barrier's change between two metals on one substrate": "an error of 0.44 eV, against a bar of 0.40 and 0.38 for predicting no change", "work of separation": "an error in a change of 1.04 J/m², against a bar of 0.45 and 0.54 for predicting no change"}}, "known_limit": "Against measurements of liquid metals on crystals with a gap, this method's works of separation did worse than predicting no change. They are those of ideal, clean faces, and can be many times the measured ones, above all on diamond, SiC and nitrides.", "warnings": ["Nothing tests how far the two crystals would react in time, or whether this interface could be grown. Other faces, endings or oxygen contents can give very different values."], "caution": "Some of these results are doubtful; see the notes after them.", "substrate": {"formula": "BaSnO3", "space_group": "Pm-3m", "lattice_lengths_A": [4.123, 4.123, 4.123], "face": "(100)", "cells_in_the_ending": 1, "outer_planes_before_relaxing": "SnO₂, BaO at 2.1 Å", "on_the_relaxed_bare_face": "each element's outermost atom lies at a depth of 0.0 Å for O, 0.0 Å for Sn and 2.0 Å for Ba", "hse06_gap_eV": 2.58, "r2scan_rvv10_gap_without_spin_orbit_coupling_eV": 1.63, "spin_orbit_coupling_included": true, "bare_ionisation_energy_eV": 6.92, "bare_electron_affinity_eV": 4.34}, "film": {"formula": "AuSn4", "space_group": "Ccce", "lattice_lengths_A": [6.533, 11.803, 6.516], "face": "(010)", "cells_in_the_ending": 1, "outer_planes_before_relaxing": "Au, Sn₄ at 1.5 Å (the cut goes through a plane of Au₂, and leaves it partly filled, with Au)", "on_the_relaxed_bare_face": "each element's outermost atom lies at a depth of 0.0 Å for Au and 0.4 Å for Sn", "note": "The lattice lengths are the unstrained crystal's, and the bare levels the strained film's.", "bare_work_function_eV": 4.34}, "fit": "2 cells of AuSn₄(010) on 5 of BaSnO₃(100), with [10-1] along [012], in 85.0 Å² and 165 atoms; the film is strained by +0.1% and −0.2% in the plane and +0.3% along its normal", "values": {"electron_barrier_eV": -0.22, "hole_barrier_eV": 2.81, "work_of_separation_J_per_m2": 0.88, "shortest_distance_across_A": 2.13, "interface_dipole_eV": 0.23}, "standard_errors": {"electron_barrier_eV": 0.22, "hole_barrier_eV": 0.22, "interface_dipole_eV": 0.22}, "definitions": {"electron_barrier_eV": "The substrate's conduction edge less the Fermi level.", "hole_barrier_eV": "The Fermi level less the substrate's valence edge.", "work_of_separation_J_per_m2": "The energy to part the interface into two relaxed slabs, with the film still strained.", "shortest_distance_across_A": "The shortest distance between an atom of the substrate and one of the film.", "interface_dipole_eV": "How far joining raises the film's levels against the substrate's, from where a common vacuum level puts them.", "standard_errors": "Rough allowances for tied endings, a field in a slab, charge in r²SCAN's bands or a semimetal's gap on the k-mesh. They aren't statistical, and leave out the method's own error."}, "search": ["the learned potential PET-MAD, with D3's dispersion, relaxed 32 placings of 2 pairs of endings, and has a work of separation of 1.02 J/m² for this one", "BaSnO₃ ends, before relaxing and in one cell of its face, in SnO₂, BaO at 2.1 Å", "AuSn₄ ends, before relaxing and in one cell of its face, in Au, Sn₄ at 1.5 Å (the cut goes through a plane of Au₂, and leaves it partly filled, with Au)"], "other_endings": ["in the same DFT with BaSnO₃ ending in BaO, SnO₂ at 2.1 Å, which ranks 0.44 J/m² behind: electron barrier −0.40 eV, hole barrier 2.98 eV, dipole +2.40 eV and work of separation 0.45 J/m², with a bare ionisation energy of 4.93 eV for BaSnO₃ and Sn–O nearest across (its joined cell's furthest atom, of Au, moved 1.34 Å; less sure, for charge in r²SCAN's own bands, a negative barrier and a rearranged joined cell)"], "bonding": "shortest distance across 2.13 Å (Sn–O, the film's atom first); contacts within 1.17 times their covalent radii and 0.7 Å of both atoms' shortest: Sn–O 4.7 per nm² at 2.13–2.17 Å, Au–Sn 1.2 per nm² at 2.85 Å, Sn–Sn 3.5 per nm² at 3.04–3.23 Å", "structure": {"cell_A": [[4.123, 8.247, 0.0], [-8.247, 4.123, 0.0], [0.0, 0.0, 44.8]], "symbols": "Ba O Sn O O Ba O Sn O O Ba O Sn O O Ba O Sn O O Ba O Sn O O Ba O Sn O O Ba O Sn O O Ba O Sn O O Ba O Sn O O Ba O Sn O O Ba O Sn O O Ba O Sn O O Ba O Sn O O Ba O Sn O O Ba O Sn O O Ba O Sn O O Ba O Sn O O Ba O Sn O O Ba O Sn O O Ba O Sn O O Ba O Sn O O Ba O Sn O O Ba O Sn O O Ba O Sn O O Ba O Sn O O Au Sn Sn Sn Sn Sn Sn Sn Sn Au Au Sn Sn Sn Sn Sn Sn Sn Sn Au Au Sn Sn Sn Sn Sn Sn Sn Sn Au Au Sn Sn Sn Sn Sn Sn Sn Sn Au", "substrate_atoms": 125, "positions_from_the_learned_potential_A": [[-4.12, 4.12, 7.16], [-2.06, 6.18, 7.03], [-2.06, 6.18, 9.07], [-4.12, 6.18, 9.09], [-2.06, 4.12, 9.09], [-4.13, 4.12, 11.17], [-2.06, 6.19, 11.14], [-2.06, 6.18, 13.2], [-4.12, 6.18, 13.2], [-2.06, 4.12, 13.2], [-4.12, 4.12, 15.27], [-2.06, 6.18, 15.27], [-2.06, 6.18, 17.33], [-4.12, 6.18, 17.33], [-2.06, 4.12, 17.33], [-4.12, 4.12, 19.39], [-2.06, 6.18, 19.39], [-2.05, 6.19, 21.43], [-4.11, 6.18, 21.48], [-2.08, 4.11, 21.51], [-4.1, 4.14, 23.48], [-1.97, 6.21, 23.53], [-2.17, 6.17, 25.57], [-4.18, 6.18, 25.43], [-2.06, 4.15, 25.38], [-4.12, 8.25, 7.16], [-2.06, 10.31, 7.03], [-2.06, 10.31, 9.07], [-4.12, 10.31, 9.09], [-2.06, 8.24, 9.09], [-4.13, 8.24, 11.17], [-2.06, 10.31, 11.14], [-2.06, 10.31, 13.2], [-4.12, 10.31, 13.2], [-2.06, 8.25, 13.2], [-4.12, 8.25, 15.27], [-2.06, 10.31, 15.27], [-2.06, 10.31, 17.33], [-4.12, 10.31, 17.33], [-2.06, 8.25, 17.33], [-4.12, 8.25, 19.39], [-2.06, 10.31, 19.39], [-2.05, 10.32, 21.43], [-4.12, 10.3, 21.53], [-2.05, 8.26, 21.5], [-4.11, 8.21, 23.46], [-1.91, 10.43, 23.53], [-2.11, 10.23, 25.52], [-4.09, 10.32, 25.33], [-2.07, 8.22, 25.46], [-4.12, 12.37, 7.16], [-6.19, 6.18, 7.03], [-6.19, 6.18, 9.07], [0.0, 2.06, 9.09], [-6.18, 4.12, 9.09], [4.12, 8.24, 11.17], [-6.19, 6.19, 11.14], [-6.18, 6.18, 13.2], [-0.0, 2.06, 13.2], [-6.18, 4.12, 13.2], [0.0, 0.0, 15.27], [-6.18, 6.18, 15.27], [-6.18, 6.18, 17.33], [-0.0, 2.06, 17.33], [-6.18, 4.12, 17.33], [0.0, 0.0, 19.39], [-6.18, 6.18, 19.39], [-6.19, 6.18, 21.43], [-0.01, 2.09, 21.5], [-6.2, 4.12, 21.42], [-0.0, 0.02, 23.48], [-6.17, 6.03, 23.49], [-6.18, 6.27, 25.51], [0.05, 2.03, 25.42], [-6.14, 4.07, 25.92], [0.0, 4.12, 7.16], [2.06, 6.18, 7.03], [2.06, 6.18, 9.07], [0.0, 6.18, 9.09], [-6.18, 8.24, 9.09], [-0.0, 4.12, 11.17], [2.06, 6.19, 11.14], [2.06, 6.18, 13.2], [0.0, 6.18, 13.2], [2.06, 4.12, 13.2], [-0.0, 4.12, 15.27], [2.06, 6.18, 15.27], [2.06, 6.18, 17.33], [0.0, 6.18, 17.33], [2.06, 4.12, 17.33], [-0.0, 4.12, 19.39], [2.06, 6.18, 19.39], [2.06, 6.2, 21.45], [0.0, 6.19, 21.44], [-6.18, 8.25, 21.52], [-0.02, 4.13, 23.47], [1.93, 6.36, 23.56], [2.15, 6.12, 25.57], [0.04, 6.29, 25.93], [2.03, 4.15, 25.27], [0.0, 8.25, 7.16], [-2.06, 2.06, 7.03], [-2.06, 2.06, 9.07], [0.0, 10.31, 9.09], [2.06, 8.24, 9.09], [-0.0, 8.24, 11.17], [-2.06, 2.06, 11.14], [-2.06, 2.06, 13.2], [-4.12, 2.06, 13.2], [2.06, 8.25, 13.2], [-0.0, 8.25, 15.27], [-2.06, 2.06, 15.27], [-2.06, 2.06, 17.33], [-4.12, 2.06, 17.33], [2.06, 8.25, 17.33], [-0.0, 8.25, 19.39], [-2.06, 2.06, 19.39], [-2.07, 2.05, 21.44], [0.01, 10.3, 21.45], [2.09, 8.25, 21.45], [-0.02, 8.24, 23.5], [-2.17, 1.92, 23.6], [-1.98, 2.14, 25.61], [-0.0, 10.1, 25.95], [2.29, 8.22, 26.03], [-1.28, 7.71, 37.77], [-3.6, 8.87, 37.31], [1.04, 6.55, 37.33], [-6.3, 7.98, 37.36], [-4.51, 11.57, 37.38], [-2.63, 8.4, 34.51], [0.09, 7.04, 34.52], [-6.07, 8.42, 34.47], [-4.71, 11.15, 34.48], [1.82, 8.75, 32.96], [-0.25, 4.62, 32.95], [-6.81, 6.92, 31.42], [0.03, 0.1, 31.31], [-4.11, 9.18, 31.44], [1.38, 6.4, 31.29], [-6.66, 7.25, 28.52], [3.08, 8.21, 28.03], [-3.23, 9.01, 28.64], [-0.02, 6.56, 28.02], [2.44, 5.66, 28.44], [-7.47, 5.65, 37.77], [-1.54, 2.69, 37.31], [-5.15, 4.49, 37.33], [-0.12, 10.04, 37.36], [-2.44, 5.38, 37.38], [-0.57, 2.22, 34.51], [-6.1, 4.97, 34.52], [-4.01, 2.24, 34.47], [-2.65, 4.97, 34.48], [-4.37, 6.69, 32.96], [-2.31, 10.81, 32.95], [-0.61, 9.15, 31.31], [-1.93, 6.43, 31.39], [-2.04, 2.92, 31.42], [-4.84, 4.33, 31.45], [-0.27, 9.5, 28.01], [-2.84, 6.16, 28.53], [-1.32, 2.82, 28.5], [-6.34, 4.26, 28.02], [-3.86, 3.73, 28.91]], "relaxed_positions_A": [[-4.12, 4.12, 7.16], [-2.06, 6.18, 7.03], [-2.06, 6.18, 9.07], [-4.12, 6.18, 9.09], [-2.06, 4.12, 9.09], [-4.13, 4.12, 11.17], [-2.06, 6.19, 11.14], [-2.06, 6.18, 13.2], [-4.12, 6.18, 13.2], [-2.06, 4.12, 13.2], [-4.12, 4.12, 15.27], [-2.06, 6.18, 15.27], [-2.06, 6.18, 17.33], [-4.12, 6.18, 17.33], [-2.06, 4.12, 17.33], [-4.12, 4.12, 19.39], [-2.06, 6.18, 19.39], [-2.05, 6.18, 21.45], [-4.12, 6.18, 21.45], [-2.09, 4.11, 21.48], [-4.12, 4.14, 23.5], [-1.97, 6.2, 23.51], [-2.17, 6.16, 25.58], [-4.19, 6.17, 25.36], [-2.08, 4.14, 25.33], [-4.12, 8.25, 7.16], [-2.06, 10.31, 7.03], [-2.06, 10.31, 9.07], [-4.12, 10.31, 9.09], [-2.06, 8.24, 9.09], [-4.13, 8.24, 11.17], [-2.06, 10.31, 11.14], [-2.06, 10.31, 13.2], [-4.12, 10.31, 13.2], [-2.06, 8.25, 13.2], [-4.12, 8.25, 15.27], [-2.06, 10.31, 15.27], [-2.06, 10.31, 17.33], [-4.12, 10.31, 17.33], [-2.06, 8.25, 17.33], [-4.12, 8.25, 19.39], [-2.06, 10.31, 19.39], [-2.06, 10.32, 21.44], [-4.12, 10.3, 21.51], [-2.05, 8.26, 21.47], [-4.1, 8.21, 23.46], [-1.92, 10.42, 23.51], [-2.13, 10.23, 25.52], [-4.11, 10.31, 25.27], [-2.07, 8.21, 25.43], [-4.12, 12.37, 7.16], [-6.19, 6.18, 7.03], [-6.19, 6.18, 9.07], [0.0, 2.06, 9.09], [-6.18, 4.12, 9.09], [4.12, 8.24, 11.17], [-6.19, 6.19, 11.14], [-6.18, 6.18, 13.2], [0.0, 2.06, 13.2], [-6.18, 4.12, 13.2], [0.0, 0.0, 15.27], [-6.18, 6.18, 15.27], [-6.18, 6.18, 17.33], [0.0, 2.06, 17.33], [-6.18, 4.12, 17.33], [0.0, 0.0, 19.39], [-6.18, 6.18, 19.39], [-6.19, 6.18, 21.44], [-0.02, 2.09, 21.47], [-6.21, 4.12, 21.39], [-0.01, 0.03, 23.5], [-6.2, 6.03, 23.47], [-6.18, 6.29, 25.5], [0.05, 2.05, 25.42], [-6.14, 4.08, 25.86], [0.0, 4.12, 7.16], [2.06, 6.18, 7.03], [2.06, 6.18, 9.07], [0.0, 6.18, 9.09], [-6.18, 8.24, 9.09], [-0.0, 4.12, 11.17], [2.06, 6.19, 11.14], [2.06, 6.18, 13.2], [0.0, 6.18, 13.2], [2.06, 4.12, 13.2], [0.0, 4.12, 15.27], [2.06, 6.18, 15.27], [2.06, 6.18, 17.33], [0.0, 6.18, 17.33], [2.06, 4.12, 17.33], [0.0, 4.12, 19.39], [2.06, 6.18, 19.39], [2.05, 6.2, 21.45], [-0.0, 6.18, 21.41], [-6.18, 8.25, 21.49], [-0.03, 4.14, 23.48], [1.91, 6.37, 23.53], [2.14, 6.12, 25.55], [0.04, 6.27, 25.91], [2.04, 4.16, 25.21], [0.0, 8.25, 7.16], [-2.06, 2.06, 7.03], [-2.06, 2.06, 9.07], [0.0, 10.31, 9.09], [2.06, 8.24, 9.09], [-0.0, 8.24, 11.17], [-2.06, 2.06, 11.14], [-2.06, 2.06, 13.2], [-4.12, 2.06, 13.2], [2.06, 8.25, 13.2], [0.0, 8.25, 15.27], [-2.06, 2.06, 15.27], [-2.06, 2.06, 17.33], [-4.12, 2.06, 17.33], [2.06, 8.25, 17.33], [0.0, 8.25, 19.39], [-2.06, 2.06, 19.39], [-2.08, 2.05, 21.45], [0.0, 10.3, 21.42], [2.09, 8.25, 21.41], [-0.04, 8.24, 23.53], [-2.16, 1.92, 23.56], [-1.98, 2.14, 25.61], [0.0, 10.08, 25.89], [2.3, 8.23, 26.0], [-1.2, 7.71, 37.95], [-3.52, 8.87, 37.49], [1.12, 6.55, 37.51], [-6.22, 7.97, 37.54], [-4.43, 11.56, 37.56], [-2.55, 8.4, 34.69], [0.17, 7.03, 34.7], [-5.99, 8.42, 34.65], [-4.63, 11.15, 34.66], [1.9, 8.74, 33.14], [-0.17, 4.62, 33.13], [-6.69, 6.95, 31.54], [0.07, 0.01, 31.45], [-4.01, 9.17, 31.57], [1.38, 6.44, 31.44], [-6.63, 7.23, 28.56], [3.16, 8.17, 27.98], [-3.19, 8.92, 28.72], [0.02, 6.48, 28.03], [2.51, 5.61, 28.32], [-7.39, 5.65, 37.95], [-1.46, 2.68, 37.49], [-5.07, 4.49, 37.51], [-0.03, 10.04, 37.54], [-2.36, 5.38, 37.56], [-0.49, 2.21, 34.69], [-6.02, 4.97, 34.7], [-3.93, 2.24, 34.65], [-2.57, 4.96, 34.66], [-4.29, 6.68, 33.14], [-2.23, 10.81, 33.13], [-0.45, 9.27, 31.45], [-1.9, 6.34, 31.51], [-1.93, 2.9, 31.57], [-4.83, 4.35, 31.52], [-0.32, 9.43, 27.94], [-2.76, 6.08, 28.56], [-1.26, 2.71, 28.63], [-6.28, 4.31, 27.98], [-3.85, 3.64, 28.84]], "largest_force_eV_per_A": 0.055}, "notes_on_the_results": {"warnings": ["The Fermi level has reached r²SCAN's own conduction band, whose carriers hold it back, so the barriers are less sure. The edges are read just behind the relaxed atoms.", "A negative barrier's size isn't reliable, since the edges were corrected after the charge had settled, and the k-mesh misses the band's extremum. It means that there is little or no barrier, and that the other is about the gap.", "The joined cell has rearranged, moving an atom of Au in AuSn₄ by 1.7 Å, and another search could end elsewhere."]}, "run_times": ["structure search with the learned potential PET-MAD and D3 (165 atoms): 646 s on 16 vCPUs (AMD EPYC).", "r²SCAN+rVV10 potentials and edges of a bulk crystal in our DFT code (5 atoms): 8 s on 16 vCPUs (AMD EPYC).", "HSE06 band edges of a bulk crystal in our DFT code (5 atoms): 6 s on 16 vCPUs (AMD EPYC).", "r²SCAN+rVV10 relaxation of a slab in our DFT code, 5 runs (40 to 165 atoms): 40 to 719 s each on 16 vCPUs (AMD EPYC).", "r²SCAN+rVV10 single point of a slab in our DFT code, 2 runs (165 atoms): 277 to 394 s each on 60 vCPUs (Intel Xeon).", "r²SCAN+rVV10 single point of a slab in our DFT code, 3 runs (40 to 125 atoms): 56 to 141 s each on 16 vCPUs (AMD EPYC, Intel Xeon)."]}